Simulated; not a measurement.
{"series": "Pairs of Mo on a site of In with a defect on a site of In in bixbyite In2O3, at the charge +1", "what_changes": "the partner", "about": "These values are gathered from the members' own records, and the series may have further members that aren't given here. A pair of members is compared in the methods that have both. The methods disagree on it if two put it in opposite orders, each by more than any stated margin, and it's otherwise too close to tell if one is within that margin. Signs are counted likewise. A percentage is null where the mean size is within the margin. Agreement between methods doesn't show that they're right.", "quantities": [{"quantity": "the relaxation volume with the Fermi level tied to the conduction band's edge, in Å³", "methods_and_checks": ["Plane-wave PAW DFT, from supercells' stresses, with each method on its own lattice. Against measurements, and as a share of their mean size, HSE06 missed the volumes of 12 dopants in Si, Ge, GaAs and diamond by 20% on average, the pressure shifts of 16 levels in Si, Ge, GaAs and InP by 19%, and the traceless dipoles of 6 defects in Si and diamond by 26%, with every clear sign right. Most of those levels' shifts are largely the band's own. No other host was checked, and so no oxide or nitride."], "members": [{"member": "Al on a site of In", "HSE06": -9.6, "DD-r²SCAN": -9.1, "r²SCAN": -9.9}, {"member": "Ga on a site of In", "HSE06": -6.2, "DD-r²SCAN": -6.0, "r²SCAN": -6.5}, {"member": "Mg on a site of In", "HSE06": -1.9, "DD-r²SCAN": -1.9, "r²SCAN": -2.5}, {"member": "Zn on a site of In", "HSE06": 0.2, "DD-r²SCAN": -0.3, "r²SCAN": -0.8}], "agreement": {"margin": 0.7, "all methods": {"on_each_member's_sign": {"agree": 3, "disagree": 0, "too_close_to_tell": 1}, "on_each_pair's_order": {"agree": 6, "disagree": 0}}, "DD-r²SCAN against HSE06": {"on_each_member's_sign": {"agree": 3, "disagree": 0, "too_close_to_tell": 1}, "on_each_pair's_order": {"agree": 6, "disagree": 0}, "mean_difference": 0.05, "mean_absolute_difference_as_percent_of_the_mean_size": 6.7, "mean_absolute_difference_in_changes_between_members_as_percent_of_their_mean_size": 9.5}, "r²SCAN against HSE06": {"on_each_member's_sign": {"agree": 3, "disagree": 0, "too_close_to_tell": 1}, "on_each_pair's_order": {"agree": 6, "disagree": 0}, "mean_difference": -0.55, "mean_absolute_difference_as_percent_of_the_mean_size": 12.3, "mean_absolute_difference_in_changes_between_members_as_percent_of_their_mean_size": 7.1}}}]}